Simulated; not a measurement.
{"formula": "La2Pt4AlSn3", "space_group": "P-4m2", "property": "plasma frequency and Fermi velocity", "method": {"name": "r²SCAN", "program": "The DFT code and BoltzTraP2 26.3.1", "known_error": "In our tests on 28 metals, its plasma frequencies missed the measured ones by 13% in the median and were mostly too high, most of all in the magnets Fe and FeSn, at 1.7 and 2.6 times the measured."}, "notes": ["BoltzTraP2 interpolated the bands from 1507 irreducible k-points. The sums over the Fermi surface are at 300 K, without spin–orbit coupling. The plasma frequency is Drude's, unscreened. All electrons are taken to have one mean free path λ, which isn't calculated. Correlations that make electrons heavier are left out."], "structure": {"cell": {"a": 4.544, "c": 10.649}, "sites": [["La", "2g", 0, 0.5, 0.2512], ["Pt", "1a", 0, 0, 0], ["Pt", "1b", 0.5, 0.5, 0], ["Pt", "2g", 0, 0.5, 0.6231], ["Al", "1c", 0.5, 0.5, 0.5], ["Sn", "1d", 0, 0, 0.5], ["Sn", "2g", 0, 0.5, 0.8688]], "relaxed_in": "r²SCAN", "starting_structure": "a guess, made by putting other elements into a known structure and scaling its cell"}, "values": {"plasma_frequency_eV": 4.17, "rms_fermi_velocity_1e5_m_per_s": 5.21, "resistivity_times_mean_free_path_1e-16_ohm_m2": 15.8, "lowest_plasma_frequency_eV": 2.51, "highest_plasma_frequency_eV": 4.78, "resistivity_times_mean_free_path_along_best_axis_1e-16_ohm_m2": 12.1, "resistivity_times_mean_free_path_along_worst_axis_1e-16_ohm_m2": 40.3}, "ground_state": {"method": "r²SCAN", "program": "dft", "energy_above_hull_meV_per_atom": 43, "magnetic_order": "none"}, "notes_on_the_results": {"notes": ["The plasma frequency is 4.78 eV in the ab plane and 2.51 along c, with a root mean square of 4.17. On their own k-mesh, these sums have 0.54 states per eV and atom at the Fermi level.", "The resistivity times λ is 12.1 × 10⁻¹⁶ Ω m² in the ab plane and 40.3 along c, with a harmonic mean of 15.8."]}, "run_times": {"this_property": ["r²SCAN single point with band energies (10 atoms, 196 k-points, bands at 42 k-points): 31 s on 4 vCPUs (AMD EPYC).", "r²SCAN single point with band energies, 9 runs (10 atoms, 196 k-points): from 15 s (bands at 105 k-points) to 43 s (bands at 754 k-points) on 16 vCPUs (AMD EPYC), summing to 4.6 min.", "BoltzTraP2, band interpolation and Boltzmann transport, 5 runs (10 atoms): from 4 s (7 bands, 105 irreducible k-points) to 24 s (7 bands, 1,507 irreducible k-points) on 4 vCPUs (AMD EPYC), summing to 47 s.", "Together these used 79 vCPU-minutes."]}}